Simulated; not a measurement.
{"formula": "V2S", "space_group": "P4/nmm", "property": "Bader charges", "method": {"name": "r²SCAN+rVV10, with Bader's analysis of the density", "program": "our DFT code", "known_error": "In our tests on over 100 crystals, our DFT code's and VASP's mean charges of an element differed by 0.01 e in the median, and by about 0.3 e at most, in perchlorates, where our DFT code's match a calculation with all the electrons."}, "notes": ["Sites are numbered by element in the order of the structure's list, and are given only where an element's atoms differ by 0.05 e or more.", "A Bader charge is not an oxidation state: in a salt it's usually smaller, and in an alloy it also counts how the atoms share the space.", "Our own script averages the atoms' charges, and gives any maximum of the density on a bond between two like atoms of a non-metal or metalloid to those atoms.", "Electrons between the atoms, as in an electride, count as an atom's unless the density has a maximum there."], "caution": "The crystal's structure or ground state is in some doubt; see the notes after the results.", "values": {"mean_charges_e": {"V": 0.54, "S": -1.08}, "charges_of_unlike_sites_e": {"V1": 0.33, "V2": 0.75}, "mean_basin_volumes_Å3": {"V": 11.7, "S": 19.4}}, "structure": {"origin_choice": 2, "cell": {"a": 3.075, "c": 9.043}, "sites": [["V", "2c", 0.25, 0.25, 0.0757], ["V", "2c", 0.25, 0.25, 0.7545], ["S", "2c", 0.25, 0.25, 0.3511]], "relaxed_in": "r²SCAN+rVV10", "starting_structure": "a guess, made by putting other elements into a structure that a learned potential had relaxed, and scaling its cell"}, "ground_state": {"method": "r²SCAN+rVV10", "program": "our DFT code", "energy_above_hull_meV_per_atom": 151, "magnetic_order": "antiferromagnetic", "kind_of_order_is_decided_in_this_method": false}, "notes_on_the_results": {"notes": ["The remaining notes are on the crystal's structure and ground state.", "The magnetic order is undecided, since the lowest states are too close to rank with confidence. DFT often gives a metal weak moments that the real one lacks, so this one's may not be real."]}, "run_times": {"this_property": ["Our DFT code, r²SCAN+rVV10 single point with Bader charges (12 atoms, 512 k-points, spin-polarised): 33 s on 16 vCPUs (AMD EPYC)."]}}